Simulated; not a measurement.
{"material": "amorphous As₄₁Ga₁₄Te₄₅", "family": "chalcogenide glasses", "design": {"Ge": 0, "As": 41, "Sb": 0, "Si": 0, "Ga": 14, "chalcogens": {"Te": 100}}, "nominal_atomic_percent": {"As": 41, "Ga": 14, "Te": 45.0}, "method": "One small cell of this glass, which a learned potential quenched from the melt. r²SCAN-D3 in the DFT code relaxed the atoms without spin, in a cell whose volume the potential had set, and HSE06 was run on the result. A gap lies between a cell's highest filled and lowest empty levels at Γ. The gap without tail states leaves about four orbitals per hundred atoms out of each band. The formation energy is from the elements' crystals, with no correction. The quench is many orders of magnitude faster than any real melt's, and the glass has no hydrogen or pores, so a deposited film may be denser or lighter. This composition may crystallise or unmix when it is really melted. In tests r²SCAN-D3 lowered the potential's resting cells by 20 to 75 meV/atom, so the potential's structures are approximate.", "check_against_measurements": "None of these values has been checked against measurements.", "atoms_in_the_cell": {"As": 33, "Ga": 11, "Te": 36}, "shows_crystalline_order": false, "formation_energy_ev_per_atom": -0.006, "r2scan_gap_ev": 0.391, "r2scan_gap_without_tail_states_ev": 0.904, "hse06_gap_ev": 0.575, "hse06_gap_without_tail_states_ev": 1.234, "relaxation": {"converged": true, "steps": 14, "energy_change_ev": -1.858, "largest_force_left_ev_per_angstrom": 0.06}, "structure_from_the_learned_potential": {"cubic_cell_side_angstrom": 13.631, "positions_angstrom": {"As": [[2.817, 10.631, 5.285], [6.215, 9.314, 6.883], [0.05, 3.865, 8.975], [7.34, 11.534, 6.627], [4.583, 9.227, 1.506], [7.883, 7.078, 1.852], [10.463, 2.482, 9.266], [6.439, 11.758, 4.331], [11.401, 1.275, 0.957], [4.429, 9.879, 8.527], [10.001, 13.035, 1.844], [0.546, 5.167, 1.899], [5.067, 9.734, 4.718], [12.933, 4.163, 11.329], [2.523, 9.068, 7.186], [7.055, 9.426, 1.691], [8.617, 3.423, 0.817], [3.393, 2.382, 2.089], [2.1, 1.275, 11.472], [12.691, 8.714, 7.073], [8.756, 11.951, 9.874], [4.18, 6.944, 0.588], [5.77, 6.03, 8.593], [7.006, 1.715, 1.661], [9.619, 1.743, 12.919], [4.73, 7.884, 9.909], [10.497, 3.081, 2.41], [0.612, 10.166, 8.313], [6.433, 5.942, 0.2], [11.54, 4.138, 7.761], [10.436, 4.232, 11.014], [0.104, 12.969, 6.652], [8.15, 13.616, 0.288]], "Ga": [[4.773, 13.593, 4.548], [13.124, 9.508, 4.78], [0.225, 8.868, 1.579], [3.804, 3.328, 6.242], [4.777, 4.128, 9.909], [7.848, 9.553, 12.958], [10.634, 12.32, 5.114], [10.713, 10.077, 7.392], [8.193, 5.422, 7.916], [1.72, 10.741, 12.098], [2.428, 6.947, 10.04]], "Te": [[1.629, 3.145, 4.755], [4.154, 9.832, 12.613], [7.529, 7.182, 11.809], [1.183, 2.87, 0.772], [9.169, 0.53, 4.073], [6.7, 11.43, 11.494], [6.628, 6.142, 3.998], [11.208, 12.714, 7.685], [1.228, 5.956, 7.921], [2.281, 12.59, 10.325], [0.5, 11.291, 0.655], [13.156, 1.506, 11.144], [3.016, 4.966, 11.66], [5.838, 2.303, 4.994], [10.434, 6.211, 9.209], [8.97, 6.085, 5.518], [8.033, 2.75, 8.219], [13.202, 1.903, 6.091], [0.53, 8.763, 10.681], [10.879, 12.102, 11.493], [10.469, 10.007, 13.187], [6.773, 2.752, 10.9], [11.557, 8.634, 2.865], [5.875, 13.144, 8.188], [13.136, 12.138, 4.185], [3.77, 5.58, 2.766], [4.364, 5.955, 6.393], [3.213, 13.414, 2.469], [5.095, 2.299, 13.568], [9.092, 9.38, 9.274], [3.343, 2.35, 8.629], [3.372, 13.066, 6.754], [9.447, 9.96, 5.039], [1.707, 8.419, 3.774], [11.579, 5.122, 1.136], [0.629, 6.938, 13.511]]}}, "structure_relaxed_by_dft": {"cubic_cell_side_angstrom": 13.631, "positions_angstrom": {"As": [[2.883, 10.665, 5.263], [6.261, 9.405, 6.859], [0.12, 3.984, 8.885], [7.338, 11.653, 6.59], [4.49, 9.248, 1.329], [7.742, 7.233, 2.017], [10.542, 2.514, 9.025], [6.477, 11.835, 4.266], [11.52, 1.098, 0.93], [4.482, 9.928, 8.523], [10.082, 13.063, 2.091], [0.431, 5.264, 1.869], [5.1, 9.782, 4.65], [12.935, 4.337, 11.239], [2.67, 9.051, 7.106], [6.924, 9.518, 1.575], [8.707, 3.228, 0.596], [3.437, 2.529, 2.133], [2.16, 1.402, 11.151], [12.708, 8.531, 7.117], [8.955, 11.991, 10.056], [4.249, 6.903, 0.512], [5.654, 5.964, 8.725], [7.183, 1.576, 1.662], [9.71, 1.317, 12.84], [4.81, 7.987, 10.031], [10.586, 3.008, 2.239], [0.656, 10.088, 8.163], [6.503, 5.853, 0.414], [11.613, 4.319, 7.681], [10.443, 4.023, 11.011], [0.034, 13.123, 6.78], [8.237, 13.314, 0.438]], "Ga": [[4.793, 0.006, 4.374], [13.176, 9.343, 4.902], [0.293, 9.093, 1.648], [3.613, 3.231, 6.33], [4.72, 4.129, 10.162], [7.804, 9.419, 12.884], [10.703, 12.42, 5.053], [10.764, 9.977, 7.245], [8.068, 5.427, 7.997], [1.582, 10.843, 12.184], [2.528, 7.015, 10.058]], "Te": [[1.514, 2.993, 4.786], [4.058, 10.084, 12.486], [7.762, 6.907, 12.031], [1.17, 2.943, 0.837], [9.218, 0.711, 4.263], [6.799, 11.384, 11.414], [6.65, 5.898, 4.076], [11.21, 12.664, 7.704], [1.388, 6.107, 7.829], [1.598, 12.628, 10.245], [0.171, 11.439, 0.644], [13.245, 1.706, 11.068], [2.727, 4.924, 11.64], [5.636, 2.422, 4.929], [10.35, 6.114, 9.354], [8.849, 6.578, 5.865], [8.083, 2.809, 8.198], [12.901, 1.931, 5.986], [0.555, 8.844, 10.539], [10.875, 11.969, 11.895], [10.424, 9.46, 12.849], [6.686, 2.95, 11.425], [11.398, 8.519, 3.19], [5.899, 13.252, 8.03], [13.257, 12.049, 4.349], [3.929, 5.604, 2.706], [4.339, 5.869, 6.467], [3.306, 13.503, 2.225], [5.158, 1.823, 13.572], [8.989, 9.578, 9.072], [3.594, 2.15, 8.803], [3.492, 12.969, 6.651], [9.547, 10.073, 4.728], [1.657, 8.379, 3.772], [11.583, 5.108, 0.985], [0.599, 7.148, 13.615]]}}, "run_times": ["a learned potential's quench at 0.5 K/ps in LAMMPS, 4 melts to a run, 4 runs (400 atoms): 4,960 to 5,501 s each on 4 vCPUs (Intel Xeon).", "a learned potential's quench of 6 small cells in LAMMPS (80 atoms): 190 s on 4 vCPUs (Intel Xeon).", "r²SCAN-D3 relaxation, 6 runs (80 atoms): 113 to 676 s each on 16 vCPUs (AMD EPYC, Intel Xeon).", "r²SCAN-D3 single point, 6 runs (80 atoms): 9 to 34 s each on 16 vCPUs (AMD EPYC, Intel Xeon).", "HSE06 single point, 6 runs (80 atoms): 31 to 62 s each on 16 vCPUs (AMD EPYC, Intel Xeon)."]}